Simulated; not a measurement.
{"formula": "FrAsH", "space_group": "C2/m", "property": "Bader charges", "method": {"name": "r²SCAN+rVV10, with Bader's analysis of the density", "program": "our DFT code", "known_error": "In our tests on over 100 crystals, our DFT code's and VASP's mean charges of an element differed by 0.01 e in the median, and by about 0.3 e at most, in perchlorates, where our DFT code's match a calculation with all the electrons."}, "notes": ["A Bader charge is not an oxidation state: in a salt it's usually smaller, and in an alloy it also counts how the atoms share the space.", "Our own script averages the atoms' charges, and gives any maximum of the density on a bond between two like atoms of a non-metal or metalloid to those atoms.", "The values leave out spin–orbit coupling.", "The remaining notes are on the crystal's structure and ground state.", "Nearly all the compounds of Fr from which the hull is built are copies of like elements' compounds, so a missing competing phase is likelier than usual."], "caution": "The crystal's structure or ground state is in some doubt; see the notes after the results.", "values": {"mean_charges_e": {"Fr": 0.74, "As": -0.38, "H": -0.36}, "mean_basin_volumes_Å3": {"Fr": 42.3, "As": 34.7, "H": 10.3}}, "structure": {"cell": {"a": 12.036, "b": 5.817, "c": 5.01, "beta": 84.49}, "sites": [["Fr", "4i", 0.1363, 0, 0.1885], ["As", "4i", 0.4258, 0, 0.3436], ["H", "4i", 0.3334, 0, 0.58]], "relaxed_in": "r²SCAN+rVV10", "starting_structure": "a guess, made by putting other elements into another crystal's structure, with its cell estimated from like compounds, by learned potentials and a fit to DFT's volumes"}, "ground_state": {"method": "r²SCAN+rVV10", "program": "our DFT code", "energy_above_hull_meV_per_atom": 0, "magnetic_order": "none"}, "notes_on_the_results": {"notes": ["The remaining notes are on the crystal's structure and ground state.", "At its size, the gap in r²SCAN+rVV10 is typically 20 to 40% too narrow, by our tests, and can be under half the real one."]}, "run_times": {"this_property": ["Our DFT code, r²SCAN+rVV10 single point with Bader charges (6 atoms, 216 k-points): 47 s on 4 vCPUs (Intel Xeon)."]}}